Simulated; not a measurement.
{"formula": "RbICl6", "space_group": "C2/c", "property": "effective masses", "method": {"name": "r²SCAN+rVV10 without spin–orbit coupling or phonons, as the bare bands' conductivity masses, averaged over each edge's carriers at 300 K", "program": "The DFT code and BoltzTraP2 26.3.1", "known_error": "In our tests against HSE06 with spin–orbit coupling, r²SCAN's mean masses were 8% off for the electrons of 12 semiconductors and 13% off for the holes of nine, which were mostly too light."}, "notes": ["A carrier's mass is the harmonic mean over directions.", "The distance to the next band is the least at one k-point, among the states within 0.1 eV of the edge.", "A density-of-states mass gives the effective density of states at 300 K, and can lie under the conductivity mass where a band isn't parabolic.", "Spin–orbit coupling on its heavy atoms can change the masses markedly.", "Coordinates of k are in the reciprocal axes of the conventional cell.", "The remaining notes are on the crystal's structure and ground state.", "The gap of a halide in r²SCAN+rVV10 is typically 25 to 35% too narrow, by our tests.", "With spin–orbit coupling a gap in r²SCAN+rVV10 is usually too narrow, so it needn't be nearer the real one than the gap without."], "caution": "The crystal's structure or ground state is in some doubt; see the notes after the results.", "values": {"electron_mass_mₑ": 2.1, "electron_masses_by_direction_mₑ": {"at 7° from [101]": 0.86, "at 7° from [10−1]": 5.3, "along b": 9.4}, "electron_density_of_states_mass_mₑ": 4.7, "effective_density_of_conduction_states_at_300_K_per_cm3": 2.6e+20, "conduction_bottom_at": "Γ", "distance_to_the_next_conduction_band_eV": 0.06, "hole_mass_mₑ": 1.8, "hole_masses_by_direction_mₑ": {"at 12° from [101]": 1.3, "at 12° from [10−1]": 2.0, "along b": 2.4}, "hole_density_of_states_mass_mₑ": 1.6, "effective_density_of_valence_states_at_300_K_per_cm3": 5.1e+19, "valence_top_at": "zone-boundary point k = (1, 0, 0)", "distance_to_the_next_valence_band_eV": 0.16}, "structure": {"cell": {"a": 12.099, "b": 6.262, "c": 12.121, "beta": 100.91}, "sites": [["Rb", "4e", 0, 0.0928, 0.25], ["I", "4c", 0.25, 0.25, 0], ["Cl", "8f", 0.0717, 0.3985, 0.8877], ["Cl", "8f", 0.1433, 0.075, 0.5348], ["Cl", "8f", 0.2096, 0.4169, 0.175]], "relaxed_in": "r²SCAN+rVV10", "starting_structure": "a guess, made by putting other elements into another crystal's structure, and relaxing or resizing it with learned potentials"}, "ground_state": {"method": "r²SCAN+rVV10", "program": "dft", "energy_above_hull_meV_per_atom": 0, "magnetic_order": "none"}, "notes_on_the_results": {"notes": ["The remaining notes are on the crystal's structure and ground state.", "Learned potentials relaxed some other structures of this formula and put them higher, and DFT didn't calculate them, so one may still be lower."]}, "run_times": {"this_property": ["r²SCAN+rVV10 single point with band energies, 6 runs (16 atoms, 24 k-points): from 10 s (bands at 19 k-points) to 71 s (bands at 320 k-points) on 16 vCPUs, summing to 3.0 min.", "BoltzTraP2, band interpolation and Boltzmann transport (16 atoms, 8 bands, 580 irreducible k-points): 21 s on 4 vCPUs (AMD EPYC).", "Together these used 50 vCPU-minutes."]}}